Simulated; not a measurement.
{"formula": "LaRu2RhB2", "space_group": "Cmmm", "property": "Bader charges", "method": {"name": "r²SCAN, with Bader's analysis of the density", "program": "our DFT code", "known_error": "In our tests on over 100 crystals, our DFT code's and VASP's mean charges of an element differed by 0.01 e in the median, and by about 0.3 e at most, in perchlorates, where our DFT code's match a calculation with all the electrons."}, "notes": ["A Bader charge is not an oxidation state: in a salt it's usually smaller, and in an alloy it also counts how the atoms share the space.", "Our own script averages the atoms' charges, and gives any maximum of the density on a bond between two like atoms of a non-metal or metalloid to those atoms.", "Electrons between the atoms, as in an electride, count as an atom's unless the density has a maximum there."], "values": {"mean_charges_e": {"La": 1.41, "Ru": -0.26, "Rh": -0.39, "B": -0.25}, "mean_basin_volumes_Å3": {"La": 18.3, "Ru": 15.5, "Rh": 15.8, "B": 8.1}}, "structure": {"cell": {"a": 5.639, "b": 9.587, "c": 3.008}, "sites": [["La", "2a", 0, 0, 0], ["Ru", "4f", 0.25, 0.25, 0.5], ["Rh", "2c", 0.5, 0, 0.5], ["B", "4i", 0, 0.3269, 0]], "relaxed_in": "r²SCAN", "starting_structure": "a guess, made by putting other elements into another crystal's structure, and relaxing or resizing it with learned potentials"}, "ground_state": {"method": "r²SCAN", "program": "our DFT code", "energy_above_hull_meV_per_atom": 28, "magnetic_order": "none"}, "run_times": {"this_property": ["Our DFT code, r²SCAN single point with Bader charges (6 atoms, 1,092 k-points): 28 s on 4 vCPUs (AMD EPYC)."]}}